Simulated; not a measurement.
{"formula": "InCmSe2", "space_group": "R-3m", "property": "effective masses", "method": {"name": "r²SCAN+rVV10 without spin–orbit coupling or phonons, as the bare bands' conductivity masses, averaged over each edge's carriers at 300 K", "program": "The DFT code and BoltzTraP2 26.3.1", "known_error": "We have no test on magnets or on f bands, whose masses depend strongly on the functional."}, "notes": ["A carrier's mass is the harmonic mean over directions.", "The distance to the next band is the least at one k-point, among the states within 0.1 eV of the edge.", "The masses are averaged over magnetic domains.", "The moments are held in their order, which a real crystal may have lost at 300 K. Another order, even of nearly the same energy, can halve or double a heavy mass.", "In reality an actinide's 5f bands are much changed by spin–orbit coupling and by correlation, which are left out, so the figures for any edge that is made of them are only a rough guide.", "The remaining notes are on the crystal's structure and ground state.", "Nearly all the compounds of Cm from which the hull is built are copies of like elements' compounds, so a missing competing phase is likelier than usual.", "r²SCAN+rVV10 can choose the wrong magnetic order, or give one to a crystal that really has none."], "caution": "Some of these results are doubtful; see the notes after them.", "structure": {"cell": {"a": 4.186, "c": 23.036}, "sites": [["In", "3a", 0, 0, 0], ["Cm", "3b", 0, 0, 0.5], ["Se", "6c", 0, 0, 0.2377]], "relaxed_in": "r²SCAN+rVV10", "starting_structure": "a guess, made by putting other elements into another crystal's structure, with its cell estimated from like compounds, by learned potentials and a fit to DFT's volumes"}, "values": {"electron_mass_mₑ": 0.8, "electron_masses_by_direction_mₑ": {"in the ab plane": 0.6, "along c": 2.4}, "electron_density_of_states_mass_mₑ": 1.8, "effective_density_of_conduction_states_at_300_K_per_cm3": 6e+19, "distance_to_the_next_conduction_band_of_its_spin_eV": 0.18, "hole_mass_mₑ": 0.31, "hole_masses_by_direction_mₑ": {"in the ab plane": 0.52, "along c": 0.18}, "hole_density_of_states_mass_mₑ": 0.35, "effective_density_of_valence_states_at_300_K_per_cm3": 5.2e+18, "distance_to_the_next_valence_band_of_its_spin_eV": 1.29}, "ground_state": {"method": "r²SCAN+rVV10", "program": "dft", "energy_above_hull_meV_per_atom": 69, "magnetic_order": "antiferromagnetic"}, "notes_on_the_results": {"notes": ["HSE06 puts a band edge in another valley, so the masses may differ from these.", "The magnetic cell is twice as large as the crystal's primitive cell. That folds the bands, so the next band can be the same one, brought from another wavevector.", "The remaining notes are on the crystal's structure and ground state.", "In rougher runs, whose k-points may differ, another magnetic order lies only 1.6 meV per Cm above the one that is given, and has a gap in r²SCAN+rVV10 that is about 0.5 eV wider.", "At its size, the gap in r²SCAN+rVV10 is typically 20 to 40% too narrow, by our tests, and can be under half the real one."]}, "run_times": {"this_property": ["r²SCAN+rVV10 single point with band energies, 6 runs (8 atoms, 196 k-points, spin-polarised): from 26 s (bands at 279 k-points) to 83 s (bands at 320 k-points) on 16 vCPUs, summing to 4.8 min.", "BoltzTraP2, band interpolation and Boltzmann transport (8 atoms, 10 bands, 571 irreducible k-points): 8 s on 4 vCPUs (AMD EPYC).", "Together these used 77 vCPU-minutes."]}}